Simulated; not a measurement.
{"material": "amorphous Si₇₁Al₂₉ oxide", "family": "silicate, aluminate and oxynitride glasses", "design": {"Al": 29, "Mg": 0, "Sr": 0, "La": 0, "Y": 0, "Sc": 0, "Ta": 0, "Ti": 0, "nitrogen": 0}, "nominal_atomic_percent": {"Si": 24.87, "Al": 10.16, "O": 64.97}, "method": "One small cell of this glass, which a learned potential quenched from the melt. r²SCAN in the DFT code relaxed the atoms without spin, in a cell whose volume the potential had set, and HSE06 was run on the result. A gap lies between a cell's highest filled and lowest empty levels at Γ, so tail and defect states count. The formation energy is from the elements' crystals and O₂ and N₂ molecules, with no correction. The quench is many orders of magnitude faster than any real melt's, and the glass has no hydrogen or pores, so a deposited film may be denser or lighter. This composition may crystallise or unmix when it is really melted.", "check_against_measurements": "None of these values has been checked against measurements.", "atoms_in_the_cell": {"Al": 8, "O": 52, "Si": 20}, "shows_crystalline_order": false, "formation_energy_ev_per_atom": -2.939, "r2scan_gap_ev": 4.616, "hse06_gap_ev": 5.727, "relaxation": {"converged": true, "steps": 8, "energy_change_ev": -0.104, "largest_force_left_ev_per_angstrom": 0.019}, "structure_from_the_learned_potential": {"cubic_cell_side_angstrom": 10.487, "positions_angstrom": {"Al": [[9.808, 6.59, 7.942], [4.931, 6.98, 7.823], [2.058, 2.511, 4.978], [2.6, 7.206, 9.336], [0.552, 3.527, 0.396], [2.086, 9.546, 0.785], [7.73, 1.272, 9.93], [0.173, 3.369, 3.047]], "O": [[0.018, 3.402, 9.28], [4.712, 9.805, 9.601], [1.377, 1.984, 3.339], [6.742, 1.268, 0.865], [10.26, 7.216, 6.268], [3.254, 7.581, 7.654], [2.237, 10.369, 9.767], [3.48, 0.202, 7.354], [4.64, 8.11, 2.721], [2.558, 0.724, 4.901], [6.03, 8.275, 7.981], [4.39, 2.19, 1.62], [2.196, 7.904, 0.346], [2.277, 3.383, 0.54], [6.902, 8.504, 10.451], [3.28, 5.88, 3.446], [5.101, 5.895, 1.569], [9.668, 6.45, 3.649], [7.064, 0.15, 8.784], [8.028, 4.655, 2.666], [9.231, 0.504, 0.006], [8.772, 8.723, 4.542], [6.634, 2.464, 3.187], [7.864, 6.559, 5.654], [10.177, 2.381, 1.552], [5.414, 0.199, 2.977], [0.548, 9.913, 4.059], [3.251, 3.748, 5.193], [1.133, 4.368, 4.109], [1.818, 8.929, 6.177], [0.665, 2.319, 5.957], [7.961, 2.919, 9.402], [8.912, 7.424, 9.142], [9.103, 5.044, 7.929], [8.628, 6.781, 1.194], [6.963, 4.176, 5.106], [5.52, 5.814, 6.715], [0.868, 0.063, 1.658], [8.994, 0.268, 2.72], [8.869, 2.678, 7.049], [10.43, 4.754, 1.719], [1.113, 6.895, 8.257], [2.907, 9.982, 2.599], [3.852, 1.858, 9.438], [5.796, 6.259, 4.106], [2.165, 6.201, 5.758], [4.267, 6.412, 9.492], [4.812, 4.037, 10.282], [9.186, 3.021, 4.249], [9.083, 0.7, 5.333], [4.173, 9.365, 4.974], [6.768, 5.927, 10.016]], "Si": [[3.023, 10.005, 5.956], [3.783, 2.86, 0.242], [4.372, 9.542, 3.356], [7.831, 7.167, 10.289], [9.192, 5.734, 2.263], [3.571, 0.326, 9.001], [9.429, 10.125, 4.165], [4.691, 6.514, 2.984], [9.175, 7.226, 5.007], [5.817, 1.534, 2.107], [5.272, 5.545, 0.022], [7.618, 3.564, 3.784], [6.24, 9.333, 9.17], [9.848, 0.764, 1.419], [9.594, 2.175, 5.742], [6.496, 5.707, 5.46], [1.778, 7.393, 6.75], [9.099, 3.532, 8.45], [1.637, 0.349, 3.316], [2.495, 5.086, 4.632]]}}, "structure_relaxed_by_dft": {"cubic_cell_side_angstrom": 10.487, "positions_angstrom": {"Al": [[9.78, 6.592, 7.947], [4.941, 6.977, 7.797], [2.093, 2.5, 4.984], [2.619, 7.228, 9.322], [0.56, 3.521, 0.37], [2.06, 9.544, 0.765], [7.707, 1.268, 9.923], [0.186, 3.36, 3.04]], "O": [[0.023, 3.462, 9.258], [4.694, 9.766, 9.599], [1.427, 1.988, 3.333], [6.707, 1.231, 0.862], [10.236, 7.213, 6.262], [3.259, 7.587, 7.64], [2.234, 10.418, 9.787], [3.475, 0.188, 7.375], [4.646, 8.127, 2.744], [2.569, 0.709, 4.912], [6.052, 8.249, 7.989], [4.379, 2.179, 1.639], [2.186, 7.899, 0.341], [2.289, 3.366, 0.517], [6.891, 8.504, 10.46], [3.277, 5.9, 3.465], [5.053, 5.93, 1.54], [9.654, 6.457, 3.643], [7.045, 0.144, 8.783], [8.031, 4.647, 2.657], [9.22, 0.504, 0.01], [8.776, 8.732, 4.517], [6.644, 2.464, 3.181], [7.839, 6.588, 5.636], [10.196, 2.384, 1.546], [5.413, 0.203, 3.011], [0.552, 9.922, 4.072], [3.261, 3.764, 5.186], [1.137, 4.374, 4.084], [1.805, 8.928, 6.195], [0.69, 2.329, 5.948], [7.973, 2.916, 9.423], [8.906, 7.434, 9.154], [9.048, 5.055, 7.908], [8.621, 6.779, 1.189], [6.99, 4.18, 5.115], [5.489, 5.82, 6.66], [0.855, 0.055, 1.671], [9.006, 0.305, 2.739], [8.888, 2.657, 7.069], [10.434, 4.76, 1.711], [1.105, 6.896, 8.253], [2.909, 9.981, 2.611], [3.92, 1.845, 9.456], [5.821, 6.225, 4.054], [2.146, 6.188, 5.761], [4.261, 6.391, 9.461], [4.841, 4.023, 10.313], [9.199, 3.01, 4.253], [9.096, 0.691, 5.361], [4.159, 9.335, 5.005], [6.765, 5.924, 10.012]], "Si": [[3.018, 9.998, 5.987], [3.803, 2.85, 0.247], [4.372, 9.549, 3.396], [7.815, 7.176, 10.288], [9.19, 5.731, 2.254], [3.59, 0.324, 9.024], [9.434, 10.145, 4.174], [4.682, 6.525, 2.975], [9.161, 7.235, 4.997], [5.815, 1.528, 2.114], [5.267, 5.548, 0.004], [7.632, 3.558, 3.784], [6.236, 9.324, 9.174], [9.839, 0.769, 1.414], [9.618, 2.167, 5.765], [6.494, 5.703, 5.434], [1.771, 7.387, 6.756], [9.084, 3.546, 8.454], [1.644, 0.35, 3.321], [2.49, 5.083, 4.627]]}}, "run_times": ["a learned potential's quench at 7 K/ps in LAMMPS, 4 melts to a run, 4 runs (397 to 402 atoms): 3,166 to 5,035 s each on 4 vCPUs (AMD EPYC).", "a learned potential's quench of 6 small cells in LAMMPS (80 atoms): 166 s on 4 vCPUs (AMD EPYC).", "r²SCAN relaxation, 6 runs (80 atoms): 18 to 46 s each on 16 vCPUs (AMD EPYC).", "r²SCAN single point, 6 runs (80 atoms): 5 to 23 s each on 16 vCPUs (AMD EPYC, Intel Xeon).", "HSE06 single point, 6 runs (80 atoms): 12 to 44 s each on 16 vCPUs (AMD EPYC, Intel Xeon)."]}